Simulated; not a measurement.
{"formula": "Al3AsTe3", "space_group": "Cm", "property": "Seebeck coefficient against doping and temperature", "of": {"carriers": "holes"}, "method": {"name": "Boltzmann equation at a constant relaxation time, on HSE06's bands with spin–orbit coupling, as our own script fitted them to its levels and r²SCAN's", "program": "The DFT code and BoltzTraP2 26.3.1", "known_error": "In our tests on 16 doped crystals with gaps under 1 eV in r²SCAN, it missed 66 measured coefficients by 20 μV/K in the median, and nine in ten by under 70."}, "notes": ["BoltzTraP2 interpolated the bands from 587 k-points that symmetry leaves distinct, and misses further points near the edges by about 1 meV.", "Each mass is that of one parabolic band with as many holes and the same conductivity or Seebeck coefficient. Those are of the holes alone, and count the undoped crystal's own among them.", "While one sign of carrier conducts, the coefficient depends on how the relaxation time changes with energy, and not on its length. The second set of values has scattering in proportion to the density of states, which in doped crystals missed measurements by more, nearly always falling short, and sometimes had the wrong sign.", "The highest power factor is sought among the dopings of 10¹⁷ to 10²¹ per cm³ that give the coefficient the carriers' own sign, and leave the Fermi level within 0.5 eV of the gap.", "Doping only moves the Fermi level in the static crystal's bands, which is crude at 10²¹ per cm³. Phonon drag and polarons are left out, and whether the crystal can be so doped or so heated isn't calculated.", "The remaining notes are on the crystal's structure and ground state.", "Without spin–orbit coupling, a narrow gap in r²SCAN+rVV10 of a compound of Sb, Te, Hg or Tl can be too wide as well as too narrow."], "caution": "Some of these results are doubtful; see the notes after them.", "structure": {"cell": {"a": 13.712, "b": 4.106, "c": 7.215, "beta": 99.01}, "sites": [["Al", "2a", 0, 0, 0], ["Al", "2a", 0.2459, 0, 0.7811], ["Al", "2a", 0.4973, 0, 0.5325], ["As", "2a", 0.4299, 0, 0.8302], ["Te", "2a", 0.1869, 0, 0.0964], ["Te", "2a", 0.6904, 0, 0.554], ["Te", "2a", 0.9228, 0, 0.3243]], "relaxed_in": "r²SCAN+rVV10", "starting_structure": "a guess, made by putting other elements into a known structure and scaling its cell"}, "values": {"net_doping_per_cm3": [1e+18, 1e+19, 1e+20, 1e+21], "seebeck_coefficient_microvolt_per_K": {"300 K": [545, 349, 163, 29], "600 K": [623, 425, 230, 55], "900 K": [622, 462, 265, 75]}, "seebeck_coefficient_with_scattering_by_density_of_states_microvolt_per_K": {"300 K": [473, 282, 127, 28], "600 K": [584, 387, 200, 55], "900 K": [571, 439, 246, 78]}, "seebeck_coefficient_by_axis_microvolt_per_K": {"best conducting": {"300 K": [549, 353, 166, 31], "600 K": [627, 429, 234, 59], "900 K": [650, 467, 270, 80]}, "second": {"300 K": [523, 327, 142, 0], "600 K": [591, 393, 196, 7], "900 K": [456, 421, 224, 21]}, "third": {"300 K": [556, 362, 192, 16], "600 K": [647, 449, 253, 27], "900 K": [396, 465, 268, 38]}}, "conductivity_over_relaxation_time_1e18_per_ohm_m_s": {"300 K": [0.048, 0.47, 4.5, 33], "600 K": [0.041, 0.41, 4.0, 32], "900 K": [0.039, 0.37, 3.7, 30]}, "conductivity_over_relaxation_time_by_axis_1e18_per_ohm_m_s": {"best conducting": {"300 K": [0.12, 1.2, 11, 90], "600 K": [0.11, 1.1, 10, 86], "900 K": [0.1, 0.98, 9.6, 82]}, "second": {"300 K": [0.023, 0.22, 1.9, 7.2], "600 K": [0.016, 0.16, 1.4, 6.4], "900 K": [0.014, 0.12, 1.1, 5.6]}, "third": {"300 K": [0.0022, 0.022, 0.21, 2.5], "600 K": [0.0023, 0.023, 0.24, 2.1], "900 K": [0.0027, 0.023, 0.23, 1.8]}}, "undoped_seebeck_coefficient_microvolt_per_K": {"600 K": -319, "900 K": -250}, "undoped_seebeck_coefficient_with_scattering_by_density_of_states_microvolt_per_K": {"600 K": -643, "900 K": -403}, "undoped_seebeck_coefficient_by_axis_microvolt_per_K": {"best conducting": {"600 K": 305, "900 K": 161}, "second": {"600 K": -872, "900 K": -660}, "third": {"600 K": -970, "900 K": -699}}, "undoped_conductivity_over_relaxation_time_1e18_per_ohm_m_s": {"600 K": 0.00017, "900 K": 0.012}, "undoped_conductivity_over_relaxation_time_by_axis_1e18_per_ohm_m_s": {"best conducting": {"600 K": 0.00025, "900 K": 0.018}, "second": {"600 K": 0.00021, "900 K": 0.014}, "third": {"600 K": 6.1e-05, "900 K": 0.0041}}, "undoped_carriers_of_each_sign_per_cm3": {"600 K": 1500000000000000.0, "900 K": 1.1e+17}, "fermi_level_below_the_valence_band_top_eV": {"300 K": [-0.09, -0.03, 0.04, 0.24], "600 K": [-0.25, -0.13, 0.0, 0.23], "900 K": [-0.42, -0.25, -0.06, 0.23]}, "conductivity_mass_in_electron_masses": {"300 K": [0.59, 0.6, 0.63, 0.85], "600 K": [0.68, 0.68, 0.7, 0.89], "900 K": [0.75, 0.75, 0.77, 0.94]}, "seebeck_mass_in_electron_masses": {"300 K": [1.5, 1.5, 1.5, 0.96], "600 K": [1.4, 1.4, 1.3, 0.92], "900 K": [1.2, 1.2, 1.2, 0.86]}, "highest_power_factor_over_relaxation_time_1e10_W_per_m_K2_s": {"300 K": 12, "600 K": 23, "900 K": 31}, "doping_at_that_power_factor_per_cm3": {"300 K": 1e+20, "600 K": 2e+20, "900 K": 3e+20}, "seebeck_coefficient_at_that_power_factor_microvolt_per_K": {"300 K": 157, "600 K": 171, "900 K": 178}, "gap_of_these_bands_eV": 1.13}, "ground_state": {"method": "r²SCAN+rVV10", "program": "dft", "energy_above_hull_meV_per_atom": 23, "magnetic_order": "none"}, "notes_on_the_results": {"notes": ["The bands are r²SCAN's, corrected by a fit to HSE06's own levels at 52 k-points. Near the edges the fit misses a point that is left out of it by about 2 meV, on average.", "The bands have a gap of 1.13 eV, against a gap of 0.83 eV in r²SCAN with spin–orbit coupling.", "Within 0.3 eV of their top, the valence bands have maxima at Γ (one valley).", "The undoped crystal's own electrons and holes change the coefficient by 10 μV/K or more up to 10¹⁸ per cm³ at 900 K, and the second set's often at heavier doping and lower temperature too. Those values hang on the gap, and on giving electrons and holes the same relaxation time.", "The undoped values hang on the gap, and the coefficient above all on the assumption that electrons and holes have the same relaxation time. At 600 K they hold only for a perfect crystal, since a real one's defects can outnumber so few carriers. At 600 K the coefficient can be tens of μV/K off, since the sums count no state over 18 kT from the Fermi level. At 300 K the gap is too wide for the sums to give them.", "The values without an axis are for grains of all orientations side by side. In so low a symmetry the axes are the conductivity's principal ones, which are found anew at each doping and temperature. It can conduct under 5% as well along the third as it does at best, so the coefficient there is of little use, and a few carriers of the other sign can set it.", "The remaining notes are on the crystal's structure and ground state.", "Another structure of this formula, one built by analogy in space group Pmn2_1, lies 7 meV per atom below the crystal."]}, "run_times": {"this_property": ["r²SCAN single point, 2 runs (7 atoms): 8 s (48 k-points) and 17 s (200 k-points) on 4 vCPUs (AMD EPYC).", "r²SCAN single point with band energies (7 atoms, 128 k-points, bands at 193 k-points): 15 s on 16 vCPUs (AMD EPYC).", "r²SCAN single point with band energies (7 atoms, 128 k-points, bands at 43 k-points): 19 s on 4 vCPUs (AMD EPYC).", "r²SCAN+SOC single point with band energies, 9 runs (7 atoms, 96 k-points): from 14 s (bands at 79 k-points) to 31 s (bands at 129 k-points) on 16 vCPUs, summing to 3.2 min.", "Gaussian-process model of a hybrid's correction to the bands, 3 runs: 3 to 6 s each on 4 vCPUs (Intel Xeon), summing to 12 s.", "HSE06+SOC single point with band energies, 2 runs (7 atoms, 30 k-points, light settings): 2.1 min (bands at 18 k-points) and 2.6 min (bands at 22 k-points) on 16 vCPUs (Intel Xeon).", "BoltzTraP2, band interpolation and Boltzmann transport (7 atoms, 12 bands, 587 irreducible k-points): 45 s on 4 vCPUs (Intel Xeon).", "BoltzTraP2, band interpolation and search for valleys (7 atoms, 12 bands, 587 irreducible k-points): 34 s on 4 vCPUs (Intel Xeon).", "Together these used 2.3 vCPU-hours."]}}